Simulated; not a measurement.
{"material": "amorphous Si₆₂Ta₃₈ oxide", "family": "silicate, aluminate and oxynitride glasses", "design": {"Al": 0, "Mg": 0, "Sr": 0, "La": 0, "Y": 0, "Sc": 0, "Ta": 38, "Ti": 0, "nitrogen": 0}, "nominal_atomic_percent": {"Si": 19.44, "Ta": 11.91, "O": 68.65}, "method": "One small cell of this glass, which a learned potential quenched from the melt. r²SCAN in the DFT code relaxed the atoms without spin, in a cell whose volume the potential had set, and HSE06 was run on the result. A gap lies between a cell's highest filled and lowest empty levels at Γ, so tail and defect states count. The formation energy is from the elements' crystals and O₂ and N₂ molecules, with no correction. The quench is many orders of magnitude faster than any real melt's, and the glass has no hydrogen or pores, so a deposited film may be denser or lighter. This composition may crystallise or unmix when it is really melted.", "check_against_measurements": "None of these values has been checked against measurements.", "atoms_in_the_cell": {"O": 57, "Si": 16, "Ta": 10}, "shows_crystalline_order": false, "formation_energy_ev_per_atom": -2.914, "r2scan_gap_ev": 4.193, "hse06_gap_ev": 5.366, "relaxation": {"converged": true, "steps": 9, "energy_change_ev": -0.227, "largest_force_left_ev_per_angstrom": 0.02}, "structure_from_the_learned_potential": {"cubic_cell_side_angstrom": 10.936, "positions_angstrom": {"O": [[1.915, 7.051, 8.585], [10.244, 3.331, 3.149], [8.632, 7.007, 5.083], [0.789, 0.188, 10.52], [7.481, 2.908, 3.161], [4.932, 2.036, 2.725], [4.209, 9.731, 6.915], [6.104, 3.654, 1.099], [0.486, 2.195, 8.832], [1.276, 1.827, 2.275], [8.032, 10.767, 3.911], [10.172, 2.093, 0.319], [3.034, 9.328, 9.336], [6.105, 6.484, 5.458], [2.802, 4.957, 4.635], [5.536, 10.917, 5.04], [10.226, 5.76, 9.415], [4.707, 7.304, 8.478], [0.844, 6.58, 0.523], [5.597, 5.209, 9.927], [1.464, 8.928, 6.978], [3.116, 0.111, 2.912], [2.243, 9.2, 0.819], [2.813, 3.448, 8.124], [4.763, 4.119, 6.549], [7.289, 10.782, 8.1], [9.103, 1.927, 5.01], [5.753, 10.499, 2.505], [3.622, 6.974, 6.008], [7.897, 6.646, 8.79], [9.233, 10.462, 6.222], [6.265, 7.686, 10.565], [9.362, 0.682, 9.243], [4.36, 1.536, 6.811], [10.801, 0.058, 4.168], [8.102, 4.109, 9.498], [1.473, 4.551, 2.343], [5.334, 4.479, 3.63], [2.889, 1.339, 9.442], [8.622, 4.576, 4.799], [3.698, 6.85, 10.828], [9.143, 8.879, 8.346], [7.801, 9.927, 10.49], [2.743, 0.195, 5.344], [0.278, 8.491, 9.817], [1.69, 3.41, 10.732], [5.306, 2.881, 8.814], [9.136, 7.212, 0.351], [9.027, 4.897, 7.139], [7.225, 8.682, 6.552], [10.056, 4.707, 0.905], [6.641, 8.601, 4.06], [10.349, 6.87, 6.802], [7.06, 1.594, 10.249], [4.158, 0.442, 0.62], [0.008, 5.336, 5.074], [1.499, 2.487, 4.845]], "Si": [[8.839, 3.214, 4.015], [6.493, 10.209, 3.915], [8.818, 5.302, 8.657], [4.222, 0.143, 6.01], [1.976, 2.681, 9.29], [7.188, 7.666, 5.273], [9.447, 5.709, 5.742], [5.072, 6.724, 9.951], [10.302, 6.061, 0.111], [8.222, 9.731, 7.258], [7.815, 0.357, 9.576], [4.281, 2.941, 7.576], [4.502, 0.554, 2.202], [5.972, 3.295, 2.691], [10.656, 1.271, 9.946], [9.297, 0.335, 4.805]], "Ta": [[8.034, 8.088, 10.047], [6.452, 3.481, 10.175], [3.331, 8.143, 7.432], [0.413, 3.267, 1.291], [2.016, 7.75, 10.565], [0.22, 7.984, 7.972], [1.615, 0.817, 3.912], [4.599, 5.37, 5.208], [1.151, 4.222, 4.151], [2.672, 10.719, 10.541]]}}, "structure_relaxed_by_dft": {"cubic_cell_side_angstrom": 10.936, "positions_angstrom": {"O": [[1.943, 7.057, 8.543], [10.263, 3.33, 3.175], [8.624, 7.014, 5.112], [0.803, 0.178, 10.461], [7.507, 2.862, 3.16], [4.968, 2.012, 2.659], [4.193, 9.723, 6.9], [6.167, 3.677, 1.107], [0.492, 2.201, 8.817], [1.209, 1.761, 2.221], [8.012, 10.757, 3.968], [10.177, 2.103, 0.275], [2.997, 9.337, 9.33], [6.121, 6.451, 5.499], [2.833, 4.954, 4.657], [5.516, 10.928, 5.051], [10.219, 5.715, 9.431], [4.722, 7.314, 8.45], [0.834, 6.551, 0.511], [5.633, 5.256, 9.959], [1.499, 8.93, 6.927], [3.107, 0.148, 2.867], [2.185, 9.211, 0.813], [2.78, 3.474, 8.136], [4.756, 4.097, 6.564], [7.269, 10.739, 8.151], [9.106, 1.93, 5.025], [5.759, 10.466, 2.529], [3.634, 6.96, 5.989], [7.908, 6.666, 8.793], [9.22, 10.479, 6.26], [6.272, 7.749, 10.533], [9.376, 0.675, 9.193], [4.324, 1.523, 6.858], [10.784, 0.06, 4.19], [8.09, 4.129, 9.49], [1.483, 4.531, 2.354], [5.373, 4.413, 3.672], [2.899, 1.414, 9.554], [8.591, 4.569, 4.793], [3.703, 6.922, 10.78], [9.148, 8.877, 8.358], [7.877, 9.957, 10.535], [2.734, 0.224, 5.319], [0.322, 8.492, 9.784], [1.611, 3.451, 10.743], [5.271, 2.908, 8.845], [9.137, 7.213, 0.343], [8.998, 4.887, 7.135], [7.216, 8.695, 6.568], [10.011, 4.712, 0.941], [6.611, 8.582, 4.094], [10.375, 6.854, 6.791], [7.103, 1.635, 10.228], [4.227, 0.321, 0.597], [10.916, 5.337, 5.029], [1.501, 2.486, 4.769]], "Si": [[8.85, 3.207, 4.025], [6.482, 10.195, 3.943], [8.815, 5.328, 8.647], [4.199, 0.143, 6.012], [1.953, 2.712, 9.317], [7.175, 7.663, 5.307], [9.438, 5.704, 5.741], [5.08, 6.765, 9.939], [10.291, 6.036, 0.114], [8.218, 9.73, 7.285], [7.838, 0.36, 9.592], [4.24, 2.937, 7.615], [4.523, 0.517, 2.177], [6.011, 3.262, 2.679], [10.663, 1.261, 9.916], [9.286, 0.337, 4.837]], "Ta": [[8.051, 8.11, 10.052], [6.458, 3.508, 10.176], [3.339, 8.112, 7.402], [0.353, 3.258, 1.303], [1.976, 7.777, 10.58], [0.272, 7.998, 7.931], [1.592, 0.821, 3.875], [4.622, 5.332, 5.208], [1.172, 4.252, 4.14], [2.681, 10.713, 10.535]]}}, "run_times": ["a learned potential's quench at 7 K/ps in LAMMPS, 4 melts to a run, 4 runs (402 atoms): 2,540 to 2,644 s each on 4 vCPUs (Intel Xeon).", "a learned potential's quench of 6 small cells in LAMMPS (83 atoms): 196 s on 4 vCPUs (AMD EPYC).", "r²SCAN relaxation, 6 runs (83 atoms): 50 to 68 s each on 16 vCPUs (AMD EPYC).", "r²SCAN single point, 6 runs (83 atoms): 6 to 12 s each on 16 vCPUs (AMD EPYC, Intel Xeon).", "HSE06 single point, 6 runs (83 atoms): 17 to 25 s each on 16 vCPUs (AMD EPYC, Intel Xeon)."]}